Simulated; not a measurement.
{"material": "P4/nmm Ba₂OTe(001) on Pbca HfO₂(001)", "family": "junctions of semiconductors and insulators", "design": {"substrate": "HfO2 Pbca", "film": "Ba2OTe", "fit": 1}, "method": "One abrupt interface between two stoichiometric slabs in vacuum, at 0 K, with the film strained to the substrate. Each crystal was relaxed beforehand in r²SCAN+rVV10 in VASP. The learned potential PET-MAD ranked its faces and endings, and with D3 chose the arrangement, and but for a ferromagnet set the film's thinning and inner displacements and each slab's far face, which DFT holds as they are. r²SCAN+rVV10 in our DFT code (PAW, 480 eV, dipole correction) relaxed up to 6 Å on each side of the interface, and the same atoms of each slab alone, for up to three pairs of endings. The values are those of the pair with the highest work of separation less what its two cuts cost in the potential. Band edges are those of the unstrained bulk crystals in HSE06, plus any spin–orbit shift from r²SCAN in VASP, lined up by the atoms' potentials in each slab's middle, and followed to the interface along any field there.", "check_against_measurements": {"summary": "The valence offsets were compared with published measurements on 103 pairs, whatever face was measured, and the conduction offsets on 40, many of them derived from measured gaps. They were 0.91 and 0.93 eV off (root mean square). Half of the valence offsets were within 0.38 eV, but 19 missed by over 1 eV, and the worst by 3.9 eV. Sorted afterwards, those with a face that is said to be made neutral by a partly filled plane, or with a warning of a field, did no better than predicting no change, and those with a gap of over 6 eV were about 1.2 eV off. The work and the dipole are unchecked. About a fifth of the library was added after this comparison: most of its magnets, ordered alloys and semimetals, every crystal of over 24 atoms, and those with Pr, Nd or a noble gas.", "properties": {"valence offset": {"bar": "missed, with a mean error in a change of 0.92 eV, against a bar of 0.35 and 1.76 for predicting no change", "least_change_taken_as_resolved": "0.95 eV"}, "conduction offset": {"bar": "missed, with a mean error in a change of 0.70 eV, against a bar of 0.35 and 1.42 for predicting no change", "least_change_taken_as_resolved": "0.95 eV"}}}, "known_limit": "An outer plane is only partly filled on HfO₂(001) (which keeps O₂ of a plane of O₄). Such a face's bare levels may be far from a real surface's, and so may the line-up where the crystals hardly bond. The comparison with measurements didn't count these among its partly filled polar planes.", "warnings": ["Nothing tests whether the two crystals would react, or whether this interface could be grown. Other faces, endings or oxygen contents can give very different values."], "substrate": {"formula": "HfO2", "space_group": "Pbca", "lattice_lengths_A": [5.037, 9.968, 5.214], "face": "(001)", "cells_in_the_ending": 1, "outer_planes_before_relaxing": "O₂, O₂ at 0.6 Å, Hf₂ at 1.1 Å, Hf₂ at 1.4 Å", "hse06_gap_eV": 6.01, "spin_orbit_coupling_included": true, "bare_ionisation_energy_eV": 9.21, "bare_electron_affinity_eV": 3.2}, "film": {"formula": "Ba2OTe", "space_group": "P4/nmm", "lattice_lengths_A": [5.042, 5.042, 9.982], "face": "(001)", "cells_in_the_ending": 1, "outer_planes_before_relaxing": "Ba, Te at 0.4 Å, O at 2.4 Å", "hse06_gap_eV": 2.42, "spin_orbit_coupling_included": true, "bare_ionisation_energy_eV": 4.37, "bare_electron_affinity_eV": 1.95}, "fit": "2 cells of Ba₂OTe(001) on 1 of HfO₂(001), with [100] along [100], in 50.2 Å² and 116 atoms; the film is strained by −0.1% and −1.1% in the plane and +0.5% along its normal", "values": {"valence_offset_eV": 3.94, "conduction_offset_eV": 0.35, "work_of_separation_J_per_m2": 0.6, "shortest_distance_across_A": 2.74, "interface_dipole_eV": -0.9, "alignment": "staggered (type II), with the lower conduction edge in HfO₂ and the higher valence edge in Ba₂OTe"}, "standard_errors": {}, "definitions": {"valence_offset_eV": "The film's valence edge less the substrate's.", "conduction_offset_eV": "The film's conduction edge less the substrate's.", "work_of_separation_J_per_m2": "The energy to part the interface into two relaxed slabs, with the film still strained.", "shortest_distance_across_A": "The shortest distance between an atom of the substrate and one of the film.", "interface_dipole_eV": "How far joining raises the film's levels against the substrate's, from where a common vacuum level puts them."}, "search": ["the learned potential PET-MAD, with D3's dispersion, relaxed 32 placings, and has a work of separation of 0.67 J/m² for this one", "HfO₂ ends, before relaxing and in one cell of its face, in O₂, O₂ at 0.6 Å, Hf₂ at 1.1 Å, Hf₂ at 1.4 Å", "Ba₂OTe ends, before relaxing and in one cell of its face, in Ba, Te at 0.4 Å, O at 2.4 Å"], "other_endings": [], "bonding": "shortest distance across 2.74 Å (Ba–O, the film's atom first); contacts within 1.17 times their covalent radii and 0.7 Å of both atoms' shortest: Ba–O 8.0 per nm² at 2.74–2.99 Å", "structure": {"cell_A": [[5.037, 0.0, 0.0], [0.0, 9.968, 0.0], [0.0, 0.0, 50.4]], "symbols": "O O O O Hf Hf Hf Hf O O O O O O O O Hf Hf Hf Hf O O O O O O O O Hf Hf Hf Hf O O O O O O O O Hf Hf Hf Hf O O O O O O O O Hf Hf Hf Hf O O O O O O O O Hf Hf Hf Hf O O O O O O O O Hf Hf Hf Hf O O O O Ba Te O Ba Ba O Te Ba Ba Te O Ba Ba O Te Ba Ba Te O Ba Ba O Te Ba Ba Te O Ba Ba O Te Ba", "substrate_atoms": 84, "positions_from_the_learned_potential_A": [[2.62, 4.96, 6.72], [4.93, 9.94, 6.72], [2.21, 7.79, 6.98], [0.31, 2.81, 6.99], [3.79, 3.78, 7.75], [3.77, 8.76, 7.75], [1.55, 6.2, 7.92], [0.97, 1.21, 7.92], [2.9, 2.09, 8.33], [4.66, 7.07, 8.33], [2.6, 4.78, 9.23], [4.96, 9.77, 9.23], [0.09, 4.8, 9.05], [2.43, 9.78, 9.05], [0.43, 2.19, 9.69], [2.1, 7.17, 9.68], [3.87, 6.12, 10.2], [3.69, 1.14, 10.2], [1.3, 3.84, 10.58], [1.22, 8.82, 10.58], [4.45, 7.86, 11.08], [3.11, 2.87, 11.08], [0.05, 5.19, 11.63], [2.47, 0.21, 11.63], [2.57, 5.25, 11.8], [4.99, 0.27, 11.8], [1.86, 7.89, 12.38], [0.66, 2.9, 12.38], [3.81, 3.84, 12.84], [3.75, 8.82, 12.84], [1.23, 6.13, 13.21], [1.29, 1.15, 13.21], [3.18, 2.08, 13.67], [4.37, 7.07, 13.67], [2.51, 4.75, 14.27], [0.01, 9.73, 14.27], [5.02, 4.75, 14.39], [2.53, 9.73, 14.39], [0.66, 2.08, 14.99], [1.86, 7.07, 14.99], [3.75, 6.13, 15.45], [3.81, 1.15, 15.45], [1.29, 3.84, 15.81], [1.23, 8.82, 15.81], [4.37, 7.89, 16.27], [3.18, 2.9, 16.27], [0.01, 5.22, 16.87], [2.51, 0.23, 16.87], [2.53, 5.22, 16.99], [5.02, 0.23, 16.99], [1.86, 7.89, 17.59], [0.66, 2.9, 17.59], [3.81, 3.84, 18.05], [3.75, 8.82, 18.05], [1.23, 6.13, 18.42], [1.29, 1.15, 18.42], [3.18, 2.08, 18.88], [4.37, 7.07, 18.88], [2.46, 4.72, 19.5], [0.06, 9.71, 19.5], [4.99, 4.78, 19.65], [2.57, 9.76, 19.65], [0.58, 2.12, 20.21], [1.94, 7.11, 20.21], [3.74, 6.14, 20.66], [3.82, 1.15, 20.66], [1.18, 3.87, 21.04], [1.34, 8.85, 21.04], [4.63, 7.77, 21.6], [2.93, 2.79, 21.6], [4.94, 5.17, 22.23], [2.61, 0.19, 22.23], [2.44, 5.2, 22.06], [0.08, 0.21, 22.06], [2.13, 7.91, 22.97], [0.39, 2.92, 22.97], [3.5, 3.78, 23.31], [4.05, 8.76, 23.31], [1.25, 6.22, 23.51], [1.27, 1.24, 23.51], [2.85, 2.17, 24.3], [4.7, 7.15, 24.31], [2.49, 5.08, 24.55], [0.03, 0.09, 24.55], [1.25, 3.31, 43.68], [3.77, 5.8, 43.35], [1.25, 3.31, 41.29], [1.24, 5.8, 40.36], [3.76, 3.31, 40.4], [3.77, 5.8, 39.5], [1.25, 3.31, 37.41], [3.77, 5.8, 37.05], [1.25, 3.31, 33.72], [3.77, 5.8, 33.37], [1.25, 3.31, 31.28], [1.25, 5.8, 30.31], [3.77, 3.31, 30.34], [3.77, 5.8, 29.46], [1.18, 3.28, 27.47], [3.78, 5.85, 26.98], [1.25, 8.29, 43.68], [3.77, 0.82, 43.35], [1.25, 8.3, 41.29], [1.24, 0.82, 40.36], [3.76, 8.29, 40.4], [3.77, 0.82, 39.5], [1.25, 8.29, 37.41], [3.77, 0.82, 37.05], [1.25, 8.29, 33.72], [3.77, 0.82, 33.37], [1.25, 8.29, 31.28], [1.25, 0.82, 30.31], [3.76, 8.3, 30.33], [3.78, 0.82, 29.46], [1.34, 8.26, 27.46], [3.78, 0.86, 26.98]], "relaxed_positions_A": [[2.62, 4.96, 6.72], [4.93, 9.94, 6.72], [2.21, 7.79, 6.98], [0.31, 2.81, 6.99], [3.79, 3.78, 7.75], [3.77, 8.76, 7.75], [1.55, 6.2, 7.92], [0.97, 1.21, 7.92], [2.9, 2.09, 8.33], [4.66, 7.07, 8.33], [2.6, 4.78, 9.23], [4.96, 9.77, 9.23], [0.09, 4.8, 9.05], [2.43, 9.78, 9.05], [0.43, 2.19, 9.69], [2.1, 7.17, 9.68], [3.87, 6.12, 10.2], [3.69, 1.14, 10.2], [1.3, 3.84, 10.58], [1.22, 8.82, 10.58], [4.45, 7.86, 11.08], [3.11, 2.87, 11.08], [0.05, 5.19, 11.63], [2.47, 0.21, 11.63], [2.57, 5.25, 11.8], [4.99, 0.27, 11.8], [1.86, 7.89, 12.38], [0.66, 2.9, 12.38], [3.81, 3.84, 12.84], [3.75, 8.82, 12.84], [1.23, 6.13, 13.21], [1.29, 1.15, 13.21], [3.18, 2.08, 13.67], [4.37, 7.07, 13.67], [2.51, 4.75, 14.27], [0.01, 9.73, 14.27], [5.02, 4.75, 14.39], [2.53, 9.73, 14.39], [0.66, 2.08, 14.99], [1.86, 7.07, 14.99], [3.75, 6.13, 15.45], [3.81, 1.15, 15.45], [1.29, 3.84, 15.81], [1.23, 8.82, 15.81], [4.37, 7.89, 16.27], [3.18, 2.9, 16.27], [0.01, 5.22, 16.87], [2.51, 0.23, 16.87], [2.53, 5.22, 16.99], [5.02, 0.23, 16.99], [1.86, 7.89, 17.59], [0.66, 2.9, 17.59], [3.81, 3.84, 18.05], [3.75, 8.82, 18.05], [1.23, 6.13, 18.42], [1.29, 1.15, 18.42], [3.18, 2.08, 18.88], [4.37, 7.07, 18.88], [2.47, 4.72, 19.46], [0.05, 9.7, 19.46], [4.99, 4.77, 19.63], [2.56, 9.75, 19.63], [0.61, 2.1, 20.19], [1.91, 7.08, 20.19], [3.74, 6.12, 20.68], [3.81, 1.14, 20.68], [1.2, 3.85, 21.04], [1.32, 8.83, 21.04], [4.55, 7.8, 21.54], [3.0, 2.82, 21.54], [4.98, 5.18, 22.2], [2.58, 0.2, 22.2], [2.45, 5.18, 22.06], [0.07, 0.2, 22.06], [2.08, 7.87, 22.88], [0.44, 2.89, 22.88], [3.56, 3.76, 23.32], [4.0, 8.74, 23.32], [1.28, 6.19, 23.55], [1.24, 1.21, 23.55], [2.89, 2.13, 24.21], [4.66, 7.11, 24.21], [2.58, 5.05, 24.53], [-0.06, 0.07, 24.53], [1.26, 3.36, 43.45], [3.77, 5.85, 43.12], [1.26, 3.36, 41.06], [1.25, 5.85, 40.13], [3.77, 3.36, 40.17], [3.77, 5.85, 39.26], [1.25, 3.36, 37.18], [3.77, 5.85, 36.82], [1.25, 3.36, 33.49], [3.77, 5.85, 33.13], [1.25, 3.36, 31.05], [1.26, 5.85, 30.13], [3.79, 3.37, 30.18], [3.78, 5.86, 29.29], [1.06, 3.36, 27.05], [3.81, 5.93, 26.82], [1.26, 8.34, 43.45], [3.77, 0.87, 43.12], [1.26, 8.35, 41.06], [1.25, 0.87, 40.13], [3.77, 8.34, 40.17], [3.77, 0.87, 39.26], [1.25, 8.34, 37.18], [3.77, 0.87, 36.82], [1.25, 8.34, 33.49], [3.77, 0.87, 33.13], [1.25, 8.34, 31.05], [1.25, 0.87, 30.12], [3.76, 8.35, 30.18], [3.77, 0.88, 29.29], [1.46, 8.34, 27.04], [3.75, 0.95, 26.82]], "largest_force_eV_per_A": 0.057}, "run_times": ["structure search with the learned potential PET-MAD and D3 (116 atoms): 253 s on 16 vCPUs (AMD EPYC).", "r²SCAN+rVV10 potentials and edges of a bulk crystal in our DFT code, 2 runs (8 to 24 atoms): 6 to 12 s each on 16 vCPUs (AMD EPYC, Intel Xeon).", "HSE06 band edges of a bulk crystal in our DFT code (24 atoms): 25 s on 60 vCPUs (AMD EPYC).", "HSE06 band edges of a bulk crystal in our DFT code (8 atoms): 8 s on 16 vCPUs (AMD EPYC).", "r²SCAN+rVV10 relaxation of a slab in our DFT code, 3 runs (32 to 116 atoms): 21 to 614 s each on 16 vCPUs (AMD EPYC, Intel Xeon).", "r²SCAN+rVV10 single point of a slab in our DFT code, 3 runs (32 to 116 atoms): 10 to 97 s each on 16 vCPUs (AMD EPYC, Intel Xeon)."]}